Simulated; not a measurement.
{"series": "Adsorption of PH3 on AlN(0001)", "what_changes": "how the surface is ended", "about": "These values are gathered from the members' own records, and the series may have further members that aren't given here. A pair of members is compared in the methods that have both. The methods disagree on it if two put it in opposite orders, each by more than any stated margin, and it's otherwise too close to tell if one is within that margin. Signs are counted likewise. A percentage is null where the mean size is within the margin. Agreement between methods doesn't show that they're right.", "quantities": [{"quantity": "adsorption energy, in eV", "methods_and_checks": ["Plane-wave PAW DFT, with one adsorbate in a periodic slab's cell. A learned potential proposed the poses, r²SCAN+rVV10 relaxed the best, and the other functionals took its lowest structure, which they relaxed again on metals and left as it was elsewhere, so another form may be lower in them. Each value is for the lowest structure found in which the adsorbate stays whole, counted from the clean slab and the free adsorbate, and is negative for binding. A member that reacted in every start, or in effect in its lowest structure, is missing. Reactions weren't searched for and no barrier was calculated, so a member with no remark on a lower product may be only metastable too. Members can also differ in their cell, as each one's coverage shows, and unlike surfaces in their slab's thickness and in how fully they're ended."], "members": [{"member": "AlN(0001), with three F for every four top Al atoms", "note": "1.0 per nm²; P bonded to the surface's Al at 2.45 Å, with 4 Al–F bonds of the slab opened; its class is unchecked against measurements", "r²SCAN+rVV10": -1.84, "rev-vdW-DF2": -1.6, "RPBE-D3": -1.76, "HSE06-D3": -2.0, "ωB97M-V": -1.67}, {"member": "AlN(0001), with NH₂ on three in four of the top Al atoms and NH₃ on the rest", "note": "1.0 per nm²; no bond to the surface; its class is unchecked against measurements", "r²SCAN+rVV10": -0.22, "rev-vdW-DF2": -0.2, "RPBE-D3": -0.22, "HSE06-D3": -0.26, "ωB97M-V": -0.24}, {"member": "AlN(0001), with OH on three in four of the top Al atoms and H₂O on the rest", "note": "1.0 per nm²; no bond to the surface; counted from a metastable form of the clean slab; its class is unchecked against measurements", "r²SCAN+rVV10": -0.24, "rev-vdW-DF2": -0.23, "RPBE-D3": -0.2, "HSE06-D3": -0.29, "ωB97M-V": -0.23}], "agreement": {"margin": 0.05, "all methods": {"on_each_member's_sign": {"agree": 3, "disagree": 0}, "on_each_pair's_order": {"agree": 2, "disagree": 0, "too_close_to_tell": 1}}, "rev-vdW-DF2 against r²SCAN+rVV10": {"on_each_member's_sign": {"agree": 3, "disagree": 0}, "on_each_pair's_order": {"agree": 2, "disagree": 0, "too_close_to_tell": 1}, "mean_difference": 0.09, "mean_absolute_difference_as_percent_of_the_mean_size": 11.7, "mean_absolute_difference_in_changes_between_members_as_percent_of_their_mean_size": 14.2}, "RPBE-D3 against r²SCAN+rVV10": {"on_each_member's_sign": {"agree": 3, "disagree": 0}, "on_each_pair's_order": {"agree": 2, "disagree": 0, "too_close_to_tell": 1}, "mean_difference": 0.04, "mean_absolute_difference_as_percent_of_the_mean_size": 5.2, "mean_absolute_difference_in_changes_between_members_as_percent_of_their_mean_size": 4.9}, "HSE06-D3 against r²SCAN+rVV10": {"on_each_member's_sign": {"agree": 3, "disagree": 0}, "on_each_pair's_order": {"agree": 2, "disagree": 0, "too_close_to_tell": 1}, "mean_difference": -0.0833, "mean_absolute_difference_as_percent_of_the_mean_size": 10.9, "mean_absolute_difference_in_changes_between_members_as_percent_of_their_mean_size": 7.4}, "ωB97M-V against r²SCAN+rVV10": {"on_each_member's_sign": {"agree": 3, "disagree": 0}, "on_each_pair's_order": {"agree": 2, "disagree": 0, "too_close_to_tell": 1}, "mean_difference": 0.0533, "mean_absolute_difference_as_percent_of_the_mean_size": 8.7, "mean_absolute_difference_in_changes_between_members_as_percent_of_their_mean_size": 11.7}}}]}